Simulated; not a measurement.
{"formula": "La2SbO5F", "space_group": "P2_1/c", "property": "effective masses", "method": {"name": "r²SCAN without spin–orbit coupling or phonons, as the bare bands' conductivity masses, averaged over each edge's carriers at 300 K", "program": "The DFT code and BoltzTraP2 26.3.1", "known_error": "We have no test on bands as narrow as its holes', whose masses depend strongly on the functional, and whose real carriers often hop as small polarons, while in our tests the electrons' masses of 12 semiconductors were 8% off HSE06's."}, "notes": ["A carrier's mass is the harmonic mean over directions.", "The distance to the next band is the least at one k-point, among the states within 0.1 eV of the edge.", "A density-of-states mass gives the effective density of states at 300 K, and can lie under the conductivity mass where a band isn't parabolic.", "Coordinates of k are in the reciprocal axes of the conventional cell.", "The remaining notes are on the crystal's structure and ground state.", "The gap in r²SCAN is typically 20 to 30% too narrow, by our tests."], "values": {"electron_mass_mₑ": 1.2, "electron_masses_by_direction_mₑ": {"at 16° from the normal to the bc plane": 0.93, "along b": 1.2, "at 16° from c": 1.5}, "electron_density_of_states_mass_mₑ": 1.0, "effective_density_of_conduction_states_at_300_K_per_cm3": 2.6e+19, "conduction_bottom_at": "Γ", "distance_to_the_next_conduction_band_eV": 0.12, "hole_mass_mₑ": 6.1, "hole_masses_by_direction_mₑ": {"along b": 4.1, "at 7° from the normal to the ab plane": 5.6, "at 7° from a": 14}, "hole_density_of_states_mass_mₑ": 8.6, "effective_density_of_valence_states_at_300_K_per_cm3": 6.3e+20, "valence_top_at": "zone-boundary point k = (0, 0.5, 0)", "distance_to_the_next_valence_band_eV": 0.0}, "structure": {"cell": {"a": 7.101, "b": 6.702, "c": 12.071, "beta": 122.01}, "sites": [["La", "4e", 0.0298, 0.2167, 0.411], ["La", "4e", 0.4098, 0.088, 0.286], ["Sb", "4e", 0.2902, 0.6454, 0.4289], ["O", "4e", 0.0103, 0.0696, 0.2103], ["O", "4e", 0.2322, 0.5528, 0.5642], ["O", "4e", 0.272, 0.5819, 0.9769], ["O", "4e", 0.3496, 0.7316, 0.2935], ["O", "4e", 0.378, 0.1487, 0.9278], ["F", "4e", 0.2219, 0.1164, 0.6441]], "relaxed_in": "r²SCAN", "starting_structure": "a guess, made by putting other elements into another crystal's structure, and relaxing or resizing it with learned potentials"}, "ground_state": {"method": "r²SCAN", "program": "dft", "energy_above_hull_meV_per_atom": 0, "magnetic_order": "none"}, "notes_on_the_results": {"notes": ["Two bands meet at the valence top, to within 5 meV."]}, "run_times": {"this_property": ["r²SCAN single point with band energies, 5 runs (36 atoms, 24 k-points): from 23 s (bands at 39 k-points) to 3.0 min (bands at 320 k-points) on 16 vCPUs, summing to 7.0 min.", "BoltzTraP2, band interpolation and Boltzmann transport (36 atoms, 14 bands, 379 irreducible k-points): 6 s on 4 vCPUs (AMD EPYC).", "Together these used 1.9 vCPU-hours."]}}